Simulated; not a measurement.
{"property": "energy of slip along a plane", "host": "GaN", "host_structure": "wurtzite", "slip": "slip by 1/3[1 -1 0 0] on (0 0 0 1), in the glide set", "condition": "+2% of biaxial strain", "series": ["The slip by 1/3[1 -1 0 0] on (0 0 0 1), in the glide set in wurtzite GaN, by biaxial strain"], "definition": "It's the generalised stacking-fault energy: the excess over the perfect crystal, for each unit of area, as the crystal above a plane slips on that below. Its highest value is the unstable fault energy, and isn't a dislocation's Peierls barrier. On the straight path the atoms and the cell relax only along the normal. No atom relaxes along the vector, and the plane keeps its smallest cell, so a lower route may exist. Where the plane has unlike gaps between its layers of atoms, the curve is for one of them, which the structure shows. The strain lies in the fault's plane, and the crystal is free along the normal.", "method": "r²SCAN, with plane waves and PAW, in a leaning periodic cell of 16 atoms with no vacuum, and one slip plane in its 21 Å. The learned potential PET-MAD mapped 77 shifts, up to 0.6 Å to either side of the straight path, in the unstrained neutral crystal. It found no route over 4% lower, and r²SCAN's top fell by under 2% when it was shaken and freed sideways. The plane waves faded out smoothly about a cutoff of 510 eV, with Gaussian smearing of 0.05 eV, and energies are taken to zero width. It was relaxed on 8×8×1 k-points, and its energy is on 14×14×1. The DFT code's search for lower electronic states ran on each final structure, and included magnetic ones. HSE06, PBEsol and LDA repeated the highest points and the end as single points on r²SCAN's structures, at 480, 480 and 480 eV. The structures were scaled by 1.000 for PBEsol and 0.991 for LDA, which brings the pure host to that functional's own volume. HSE06 took the coarser mesh, and its energies add r²SCAN's change from that to the finer one. There is no spin–orbit coupling, and no vibration or temperature. Neighbours are listed out to 2.37 Å, or to 1.22 times the nearest one's distance if that is more.", "known_errors": "The energy of slip hasn't been checked against measurements. Cells half as long again moved six curves' tops by 0.3% on average. A search on a wider grid, with about four times the points, found no lower unbroken path for any of 20 curves drawn at random. The effect of strain or of carriers hasn't been checked against measurements.", "geometry_r2SCAN": {"vector_in_the_printed_cells_ang": [0.0, 1.875, 0.0], "its_length_ang": 1.875, "gap_between_the_atomic_planes_ang": 0.609}, "straight_path": {"highest_energy_mJ_per_m2": {"r2SCAN": 1706, "HSE06": 1735, "PBEsol": 1645, "LDA": 1752}, "agreement": "The methods agree on the sign. They span 107, or 6% of their mean size.", "its_share_of_the_vector": 0.5, "steepest_slope_r2SCAN_GPa": 29.06, "curve_r2SCAN": {"share_of_the_vector": [0.1, 0.2, 0.3, 0.4, 0.5, 0.6, 0.7, 0.8, 0.9, 1.0], "energy_mJ_per_m2": [268, 791, 1276, 1593, 1706, 1609, 1307, 836, 324, 62.0], "restoring_stress_GPa": [24.52, 28.64, 22.02, 11.57, 0.44, -10.72, -21.23, -28.02, -24.09, 0.0], "expansion_along_the_normal_ang": [0.03, 0.08, 0.13, 0.16, 0.18, 0.17, 0.14, 0.09, 0.04, 0.01], "gap_on_the_mesh_eV": [2.49, 2.11, 1.82, 1.65, 1.59, 1.61, 1.73, 1.99, 2.34, 2.47], "shortest_distance_across_the_plane_ang": ["N–Ga 1.90", "N–Ga 1.85", "N–Ga 1.83", "N–Ga 1.82", "N–Ga 1.81", "N–Ga 1.82", "N–Ga 1.83", "N–Ga 1.86", "N–Ga 1.90", "N–Ga 1.97"]}, "at_the_highest_point_r2SCAN": {"on_the_coarser_mesh_mJ_per_m2": 1706, "nearest_inequivalent_atoms": [{"element": "N", "height_ang": -2.95, "neighbours_ang": "1 Ga at 1.946, 3 Ga at 1.975", "bader_charge_e": -1.65}, {"element": "Ga", "height_ang": -2.33, "neighbours_ang": "1 N at 1.924, 3 N at 1.975", "bader_charge_e": 1.68}, {"element": "N", "height_ang": -0.4, "neighbours_ang": "2 Ga at 1.812, 1 Ga at 1.924", "bader_charge_e": -1.64}, {"element": "Ga", "height_ang": 0.4, "neighbours_ang": "2 N at 1.812, 1 N at 1.943", "bader_charge_e": 1.61}, {"element": "N", "height_ang": 2.35, "neighbours_ang": "1 Ga at 1.943, 3 Ga at 1.976", "bader_charge_e": -1.65}, {"element": "Ga", "height_ang": 2.97, "neighbours_ang": "1 N at 1.946, 3 N at 1.976", "bader_charge_e": 1.65}], "cell_ang": [[3.247, 0.0, 0.0], [1.624, 2.812, 0.0], [0.0, 0.937, 20.721]], "atoms_ang": ["Ga 1.624 0.937 0.279", "N 1.624 0.937 2.225", "Ga 3.247 1.875 2.851", "N 3.247 1.875 4.797", "Ga 1.624 0.937 5.423", "N 1.624 0.937 7.369", "Ga 3.247 1.875 7.990", "N 3.247 1.875 9.914", "Ga 1.624 1.875 10.719", "N 1.624 1.875 12.662", "Ga 3.247 2.812 13.286", "N 3.247 2.812 15.232", "Ga 1.624 1.875 15.857", "N 1.624 1.875 17.803", "Ga 3.247 2.812 18.429", "N 3.247 2.812 20.375"]}}, "energy_at_the_straight_path's_end_mJ_per_m2": {"r2SCAN": 62.0, "HSE06": 84.8, "PBEsol": 51.2, "LDA": 47.1}, "perfect_crystal_r2SCAN": {"space_group": "P6_3mc (186)", "unstrained_cell_to_which_the_indices_refer": {"a_ang": 3.184, "b_ang": 3.184, "c_ang": 5.184, "alpha": 90.0, "beta": 90.0, "gamma": 120.0}, "bulk_modulus_at_fixed_shape_and_sites_GPa": 197, "unstrained_gap_eV": 2.37, "stress_xx_yy_zz_GPa_tension_positive": [8.3, 8.3, 0.0], "atoms": [{"element": "Ga", "neighbours_ang": "1 N at 1.959, 3 N at 1.971", "bader_charge_e": 1.66}, {"element": "N", "neighbours_ang": "1 Ga at 1.959, 3 Ga at 1.971", "bader_charge_e": -1.66}]}, "run_times": ["r²SCAN relaxation of the perfect crystal, in the DFT code (4 atoms): 12 s on 8 vCPUs (AMD EPYC).", "a search of paths of slip on the learned potential PET-MAD (12 atoms): 25 s on 16 vCPUs (AMD EPYC).", "r²SCAN single points of the perfect crystal, in the DFT code (16 atoms): 17 s on 8 vCPUs (AMD EPYC).", "r²SCAN relaxations and single points along a slip, in the DFT code, 2 runs (16 atoms): 33 to 180 s each on 16 vCPUs (AMD EPYC).", "HSE06 single points on r²SCAN's structures, in the DFT code (16 atoms): 15 s on one H200.", "PBEsol search for the perfect crystal's volume, in the DFT code (4 atoms): 4 s on 8 vCPUs (AMD EPYC).", "PBEsol single points on r²SCAN's structures, in the DFT code (16 atoms): 22 s on 16 vCPUs (AMD EPYC).", "LDA search for the perfect crystal's volume, in the DFT code (4 atoms): 4 s on 8 vCPUs (AMD EPYC).", "LDA single points on r²SCAN's structures, in the DFT code (16 atoms): 20 s on 16 vCPUs (AMD EPYC)."]}